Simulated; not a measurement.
{"formula": "CrZr3Te8", "space_group": "R-3m", "property": "Bader charges", "method": {"name": "r²SCAN+rVV10, with Bader's analysis of the density", "program": "our DFT code", "known_error": "In our tests on over 100 crystals, our DFT code's and VASP's mean charges of an element differed by 0.01 e in the median, and by about 0.3 e at most, in perchlorates, where our DFT code's match a calculation with all the electrons."}, "notes": ["Sites are numbered by element in the order of the structure's list, and are given only where an element's atoms differ by 0.05 e or more.", "A Bader charge is not an oxidation state: in a salt it's usually smaller, and in an alloy it also counts how the atoms share the space.", "Our own script averages the atoms' charges, and gives any maximum of the density on a bond between two like atoms of a non-metal or metalloid to those atoms.", "Electrons between the atoms, as in an electride, count as an atom's unless the density has a maximum there.", "The values leave out spin–orbit coupling.", "The remaining notes are on the crystal's structure and ground state.", "r²SCAN+rVV10 can give a metal moments that are too large, or that the real one lacks, and can choose the wrong order."], "values": {"mean_charges_e": {"Cr": 1.0, "Zr": 1.75, "Te": -0.78}, "charges_of_unlike_sites_e": {"Te1": -0.82, "Te2": -0.77}, "mean_basin_volumes_Å3": {"Cr": 12.5, "Zr": 14.8, "Te": 39.0}}, "structure": {"cell": {"a": 7.837, "c": 20.821}, "sites": [["Cr", "3a", 0, 0, 0], ["Zr", "9e", 0.5, 0, 0], ["Te", "6c", 0, 0, 0.2468], ["Te", "18h", 0.1601, 0.8399, 0.0836]], "relaxed_in": "r²SCAN+rVV10", "starting_structure": "a guess, made by putting other elements into a known structure and scaling its cell"}, "ground_state": {"method": "r²SCAN+rVV10", "program": "our DFT code", "energy_above_hull_meV_per_atom": 43, "magnetic_order": "antiferromagnetic"}, "notes_on_the_results": {"notes": ["The remaining notes are on the crystal's structure and ground state.", "The crystal's relaxation began in space group C2/m with 12 atoms in the primitive cell, and ended within 0.03 Å of the higher symmetry of space group R-3m."]}, "run_times": {"this_property": ["Our DFT code, r²SCAN+rVV10 single point with Bader charges (24 atoms, 144 k-points, spin-polarised): 3.9 min on 16 vCPUs (Intel Xeon)."]}}